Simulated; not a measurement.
{"material": "Pmmn Ag₃Sn(001) on P4₂/mnm NiF₂(100)", "family": "metals on semiconductors and insulators", "design": {"substrate": "NiF2", "film": "Ag3Sn", "fit": 1}, "method": "One abrupt interface between two stoichiometric slabs in vacuum, at 0 K, with the film strained to the substrate. Indices are on the axes of each space group's standard setting. Each crystal was relaxed beforehand in r²SCAN+rVV10 in VASP. The learned potential PET-MAD ranked its faces and endings, and with D3 chose the arrangement, and but for magnetic metals and some other magnets set the film's thinning and inner displacements and each slab's far face, which DFT holds as they are. r²SCAN+rVV10 in our DFT code (PAW, 480 eV, dipole correction) relaxed up to 6 Å on each side of the interface, and the same atoms of each slab alone, for up to three pairs of endings. The values are those of the pair with the highest work of separation less the cost of its two cuts, which is the potential's less what the bare slabs gain in DFT. Band edges are those of the unstrained bulk crystals in HSE06, plus any spin–orbit shift from r²SCAN in VASP, lined up by the atoms' potentials in each slab's middle, and followed to the interface along any field there.", "check_against_measurements": {"summary": "The barriers were compared with published measurements on 249 pairs, whatever face was measured and with a pair's two barriers related by its measured gap, and were 0.45 eV off for electrons and 0.53 for holes (root mean square), with the largest misses on wide gaps. Their differences between two substrates under one metal beat predicting none, though for electrons only narrowly without the gaps of over 5 eV, but those between two metals on one substrate didn't: they were 0.44 eV off against 0.38, though 70% of those measured at 0.2 eV or more had the right sign. The works were compared with those of 62 pairs, mostly from liquid drops on ceramics or glass and then raised by 28% (the median by which the solid metals' calculated surface energies exceed their liquids' measured surface tensions), and were 0.76 J/m² too high on average, most of all on nitrides, SiC and diamond, and their differences were worse than predicting none (1.04 against 0.54 J/m²). The dipole is unchecked. Where two metals' barriers were calculated to differ by 0.65 eV or more, the measured difference was typically a third of that, so a ranking of metals is the calculation's, and may not hold in real contacts. The 25 electron barriers that were calculated at 0.6 eV or less, with 1.5 eV or more for holes, were 0.5 eV too low on average. About a fifth of the library was added after this comparison: most of its magnets, ordered alloys and semimetals, every crystal of over 24 atoms, and those with Pr, Nd or a noble gas. Eleven electron barriers with those metals, seven of them Cr's, were then 0.77 eV off, or 0.43 without Cr on BN, which was 2.2 eV too low. Three more were stopped unfinished.", "properties": {"electron barrier": {"bar": "missed, with an error in a change of substrate of 0.63 eV, against a bar of 0.40 and 1.31 for predicting no change", "least_change_taken_as_resolved": "0.65 eV"}, "hole barrier": {"bar": "missed, with an error in a change of substrate of 0.80 eV, against a bar of 0.40 and 1.71 for predicting no change", "least_change_taken_as_resolved": "0.8 eV"}}, "failed": {"a barrier's change between two metals on one substrate": "an error of 0.44 eV, against a bar of 0.40 and 0.38 for predicting no change", "work of separation": "an error in a change of 1.04 J/m², against a bar of 0.45 and 0.54 for predicting no change"}}, "known_limit": "Against measurements of liquid metals on crystals with a gap, this method's works of separation did worse than predicting no change. They are those of ideal, clean faces, and can be many times the measured ones, above all on diamond, SiC and nitrides.", "warnings": ["HSE06 can miss a magnet's gap by over 1 eV. It makes those of iron(III)'s and chromium(III)'s oxides too wide, and those of manganese(II)'s compounds too narrow.", "Nothing tests how far the two crystals would react in time, or whether this interface could be grown. Other faces, endings or oxygen contents can give very different values."], "substrate": {"formula": "NiF2", "space_group": "P4_2/mnm", "lattice_lengths_A": [4.618, 4.618, 3.058], "face": "(100)", "cells_in_the_ending": 1, "outer_planes_before_relaxing": "F, Ni at 0.9 Å, F at 1.8 Å, F at 2.3 Å", "on_the_relaxed_bare_face": "each element's outermost atom lies at a depth of 0.0 Å for F and 0.9 Å for Ni", "space_group_note": "The group is that without the spins. The cell was relaxed in a magnetic order of lower symmetry.", "hse06_gap_eV": 5.99, "r2scan_rvv10_gap_without_spin_orbit_coupling_eV": 3.04, "spin_orbit_coupling_included": false, "bare_ionisation_energy_eV": 9.45, "bare_electron_affinity_eV": 3.46}, "film": {"formula": "Ag3Sn", "space_group": "Pmmn", "lattice_lengths_A": [4.764, 6.022, 5.165], "face": "(001)", "cells_in_the_ending": 1, "outer_planes_before_relaxing": "AgSn, Ag₂ at 0.9 Å, Ag₂ at 2.6 Å", "on_the_relaxed_bare_face": "each element's outermost atom lies at a depth of 0.0 Å for Sn and 0.3 Å for Ag", "note": "The lattice lengths are the unstrained crystal's, and the bare levels the strained film's.", "bare_work_function_eV": 4.41}, "fit": "1 cell of Ag₃Sn(001) on 2 of NiF₂(100), with [100] along [010], in 28.2 Å² and 72 atoms; the film is strained by +1.6% and −3.0% in the plane and +1.0% along its normal", "values": {"electron_barrier_eV": 1.76, "hole_barrier_eV": 4.23, "work_of_separation_J_per_m2": 0.44, "shortest_distance_across_A": 2.48, "interface_dipole_eV": -0.81}, "standard_errors": {}, "definitions": {"electron_barrier_eV": "The substrate's conduction edge less the Fermi level.", "hole_barrier_eV": "The Fermi level less the substrate's valence edge.", "work_of_separation_J_per_m2": "The energy to part the interface into two relaxed slabs, with the film still strained.", "shortest_distance_across_A": "The shortest distance between an atom of the substrate and one of the film.", "interface_dipole_eV": "How far joining raises the film's levels against the substrate's, from where a common vacuum level puts them."}, "search": ["the learned potential PET-MAD, with D3's dispersion, relaxed 32 placings, and has a work of separation of 0.36 J/m² for this one", "NiF₂ ends, before relaxing and in one cell of its face, in F, Ni at 0.9 Å, F at 1.8 Å, F at 2.3 Å", "Ag₃Sn ends, before relaxing and in one cell of its face, in AgSn, Ag₂ at 0.9 Å, Ag₂ at 2.6 Å", "the potential has no spin, and was given Mg in place of Ni"], "other_endings": [], "bonding": "shortest distance across 2.48 Å (Sn–F, the film's atom first); contacts within 1.17 times their covalent radii and 0.7 Å of both atoms' shortest: none", "magnetism": ["bulk NiF₂ is antiferromagnetic, with 1.7 µB on Ni, which came lowest from 7 collinear starts in VASP's r²SCAN before it was relaxed, by 14 meV for each magnetic atom; longer and non-collinear orders weren't tried, and the real crystal's may differ", "in our DFT code's spheres, which differ from VASP's, its magnetic atoms nearest the interface have 1.6 µB on Ni, against 1.7 µB on Ni at the bare face; inside the slab they have 1.7 µB on Ni", "NiF₂'s cells are counted as magnetic ones, and its slab's moments needn't cancel", "with spins started as in the bulk, the joined cell has −0.3 µB, and its parts 0.0"], "moments_of_the_structures_atoms_bohr_magnetons": [-0.09, -1.67, -0.02, 0.02, 1.69, 0.04, -0.04, -1.7, -0.04, 0.04, 1.7, 0.04, -0.04, -1.7, -0.04, 0.03, 1.7, 0.04, -0.04, -1.7, -0.03, 0.02, 1.59, 0.06, -0.09, -1.67, -0.02, 0.02, 1.69, 0.04, -0.04, -1.7, -0.04, 0.04, 1.7, 0.04, -0.04, -1.7, -0.04, 0.04, 1.7, 0.04, -0.04, -1.7, -0.03, 0.02, 1.59, 0.07, 0.0, -0.0, -0.0, -0.0, -0.0, -0.0, -0.0, -0.0, 0.0, -0.0, -0.0, -0.0, -0.0, -0.0, 0.0, -0.0, 0.0, -0.0, -0.0, -0.0, 0.0, 0.0, -0.0, -0.0], "structure": {"cell_A": [[0.0, 4.618, 0.0], [-6.116, 0.0, 0.0], [0.0, 0.0, 48.0]], "symbols": "F Ni F F Ni F F Ni F F Ni F F Ni F F Ni F F Ni F F Ni F F Ni F F Ni F F Ni F F Ni F F Ni F F Ni F F Ni F F Ni F Sn Ag Ag Ag Ag Ag Ag Sn Sn Ag Ag Ag Ag Ag Ag Sn Sn Ag Ag Ag Ag Ag Ag Sn", "substrate_atoms": 48, "positions_from_the_learned_potential_A": [[-3.06, 1.66, 6.74], [-1.53, 2.25, 7.72], [-3.06, 3.32, 8.57], [-1.53, 0.94, 9.16], [-3.06, 0.0, 10.04], [-1.53, 3.7, 10.92], [-3.06, 1.39, 11.43], [-1.53, 2.31, 12.32], [-3.06, 3.22, 13.24], [-1.53, 0.91, 13.72], [-3.06, 4.62, 14.63], [-1.53, 3.71, 15.54], [-3.06, 1.4, 16.03], [-1.53, 2.31, 16.94], [-3.06, 3.22, 17.85], [-1.53, 0.91, 18.34], [-3.06, 0.0, 19.25], [-1.53, 3.71, 20.17], [-3.06, 1.37, 20.69], [-1.53, 2.31, 21.53], [-3.07, 3.24, 22.44], [-1.53, 1.02, 23.05], [-3.07, 4.58, 23.83], [-1.53, 3.89, 24.78], [-0.0, 1.66, 6.74], [-4.59, 2.25, 7.72], [-0.0, 3.32, 8.57], [-4.59, 0.94, 9.16], [-0.0, 0.0, 10.04], [-4.59, 3.7, 10.92], [-6.12, 1.39, 11.43], [-4.59, 2.31, 12.32], [0.0, 3.22, 13.24], [-4.59, 0.91, 13.72], [0.0, 4.62, 14.63], [-4.59, 3.71, 15.54], [0.0, 1.4, 16.03], [-4.59, 2.31, 16.94], [0.0, 3.22, 17.85], [-4.59, 0.91, 18.34], [0.0, 0.0, 19.25], [-4.59, 3.71, 20.17], [-0.01, 1.37, 20.69], [-4.59, 2.31, 21.52], [-6.11, 3.24, 22.44], [-4.59, 1.02, 23.03], [-6.11, 4.58, 23.83], [-4.59, 3.96, 24.85], [-4.61, 1.17, 41.26], [-1.55, 1.16, 41.02], [-3.12, 3.47, 40.38], [-6.1, 3.48, 40.38], [-3.11, 1.16, 38.62], [-6.11, 1.16, 38.62], [-4.61, 3.47, 37.82], [-1.55, 3.47, 37.76], [-4.61, 1.16, 36.02], [-1.55, 1.16, 35.99], [-3.08, 3.47, 35.14], [-0.02, 3.47, 35.14], [-3.08, 1.16, 33.44], [-0.02, 1.16, 33.44], [-4.61, 3.47, 32.59], [-1.55, 3.47, 32.56], [-4.61, 1.16, 30.79], [-1.55, 1.16, 30.76], [-3.07, 3.47, 30.0], [-0.03, 3.47, 30.0], [-3.05, 1.16, 28.18], [-0.04, 1.16, 28.17], [-4.6, 3.47, 27.53], [-1.55, 3.47, 27.41]], "relaxed_positions_A": [[-3.06, 1.66, 6.74], [-1.53, 2.25, 7.72], [-3.06, 3.32, 8.57], [-1.53, 0.94, 9.16], [-3.06, 0.0, 10.04], [-1.53, 3.7, 10.92], [-3.06, 1.39, 11.43], [-1.53, 2.31, 12.32], [-3.06, 3.22, 13.24], [-1.53, 0.91, 13.72], [-3.06, 4.62, 14.63], [-1.53, 3.71, 15.54], [-3.06, 1.4, 16.03], [-1.53, 2.31, 16.94], [-3.06, 3.22, 17.85], [-1.53, 0.91, 18.34], [-3.06, 0.0, 19.25], [-1.53, 3.69, 20.15], [-3.06, 1.37, 20.7], [-1.53, 2.32, 21.59], [-3.06, 3.26, 22.47], [-1.53, 1.0, 23.1], [-3.07, 4.63, 23.93], [-1.53, 3.82, 24.87], [-0.0, 1.66, 6.74], [-4.59, 2.25, 7.72], [-0.0, 3.32, 8.57], [-4.59, 0.94, 9.16], [-0.0, 0.0, 10.04], [-4.59, 3.7, 10.92], [-6.12, 1.39, 11.43], [-4.59, 2.31, 12.32], [0.0, 3.22, 13.24], [-4.59, 0.91, 13.72], [0.0, 4.62, 14.63], [-4.59, 3.71, 15.54], [0.0, 1.4, 16.03], [-4.59, 2.31, 16.94], [0.0, 3.22, 17.85], [-4.59, 0.91, 18.34], [0.0, 0.0, 19.25], [-4.59, 3.69, 20.15], [-0.0, 1.37, 20.7], [-4.59, 2.32, 21.59], [-6.12, 3.26, 22.47], [-4.59, 1.01, 23.09], [-6.11, 4.63, 23.93], [-4.59, 3.86, 24.89], [-4.61, 1.17, 41.19], [-1.55, 1.17, 40.95], [-3.11, 3.48, 40.31], [-6.1, 3.48, 40.3], [-3.11, 1.17, 38.55], [-6.11, 1.17, 38.54], [-4.61, 3.48, 37.74], [-1.55, 3.48, 37.68], [-4.61, 1.17, 35.94], [-1.55, 1.17, 35.92], [-3.08, 3.48, 35.06], [-0.02, 3.47, 35.06], [-3.08, 1.17, 33.36], [-0.02, 1.17, 33.36], [-4.61, 3.48, 32.51], [-1.55, 3.48, 32.48], [-4.61, 1.16, 30.66], [-1.55, 1.16, 30.69], [-3.07, 3.47, 29.89], [-0.03, 3.47, 29.89], [-3.04, 1.15, 28.1], [-0.05, 1.15, 28.1], [-4.6, 3.46, 27.41], [-1.55, 3.46, 27.33]], "largest_force_eV_per_A": 0.069}, "run_times": ["structure search with the learned potential PET-MAD and D3 (72 atoms): 215 s on 16 vCPUs (AMD EPYC).", "r²SCAN+rVV10 potentials and edges of a bulk crystal in our DFT code (6 atoms): 6 s on 16 vCPUs (AMD EPYC).", "HSE06 band edges of a bulk crystal in our DFT code (6 atoms): 16 s on 16 vCPUs (Intel Xeon).", "r²SCAN+rVV10 relaxation of a slab in our DFT code, 3 runs (24 to 72 atoms): 54 to 1,306 s each on 16 vCPUs (Intel Xeon).", "r²SCAN+rVV10 single point of a slab in our DFT code, 3 runs (24 to 72 atoms): 39 to 750 s each on 16 vCPUs (Intel Xeon)."]}